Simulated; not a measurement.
{"formula": "BaPb2AtF5", "space_group": "P4/nmm", "property": "orbital make-up of the electronic states", "method": {"name": "r²SCAN, with Löwdin's projections of the states", "program": "our DFT code", "known_error": "In our tests on 61 crystals, our DFT code and VASP agreed within 0.05 eV on a centre and 1 point on a share nine times in ten, but another choice of orbitals often changes a share by 10 to 60% of itself, and typically moves a centre by 0.1 eV, or by 0.3 for an early metal's d and 0.7 for a metal's p."}, "notes": ["Our DFT code projects the states on free atoms' orbitals, made orthogonal by Löwdin's method, and our own script averages over energy, so counts and shares are approximate.", "A shell's centre is the mean energy of the middle 80% of its filled states, over all its element's atoms, and its marks are the means around their 10% and 90% points. Its count includes its share of the bonds, so a formally empty shell has one too.", "What a shell has below the lowest energy that is counted, as in the 2s bands of N, O and F, is left out, so its count can be short.", "Energies are from the valence-band top, and states are counted down to −12 eV, or −17 for Ba 5p and Pb 6s. A shell may have gaps between its marks, so its centre is a mean and needn't be a level. Weight in a distant band can pull a mark far out, and the centre too.", "The shares of the highest filled and the lowest empty state are means over any states that are degenerate with them. Those within 0.3 eV can differ, since a flatter band nearby can outweigh that state.", "The rest of the states lies in shells that aren't named, such as most elements' outer s, or in no orbital, as between the atoms. Most metals' empty p shells aren't projected on, so their neighbours' counts and shares take in part of that weight.", "The empty d shell of Ba is projected on for the shares, and not for the counts.", "The d shell of Ba is wide enough to take in part of the neighbours' states, so its weight in the filled states can be too high.", "These states are calculated without spin–orbit coupling, which would split At 6p, Ba 5p and Pb 6p.", "The remaining notes are on the crystal's structure and ground state.", "Nearly all the compounds of At from which the hull is built are copies of like elements' compounds, so a missing competing phase is likelier than usual.", "Spin–orbit coupling, left out unless a result names it, is strong in At. In our r²SCAN tests it raised four astatides' formation energies by 0.2 eV per At atom, lowered KAtF₄'s by as much, and narrowed the astatides' gaps by up to 0.9 eV.", "Without spin–orbit coupling, the gap in r²SCAN of a halide of Tl or Pb is typically about 10% too narrow.", "With spin–orbit coupling a gap in r²SCAN is usually too narrow, so it needn't be nearer the real one than the gap without."], "values": {"filled_shells": {"Ba 5p": {"electrons_per_atom": 6.0, "centre_eV": -11.38, "lower_mark_eV": -11.5, "upper_mark_eV": -10.6}, "Pb 6s": {"electrons_per_atom": 1.9, "centre_eV": -6.21, "lower_mark_eV": -8.2, "upper_mark_eV": -1.6}, "Pb 6p": {"electrons_per_atom": 0.9, "centre_eV": -3.85, "lower_mark_eV": -5.2, "upper_mark_eV": -1.2}, "At 6p": {"electrons_per_atom": 5.4, "centre_eV": -1.0, "lower_mark_eV": -2.6, "upper_mark_eV": -0.3}, "F 2p": {"electrons_per_atom": 5.7, "centre_eV": -4.04, "lower_mark_eV": -5.7, "upper_mark_eV": -2.8}}, "shares_within_0.3_eV_of_the_valence_band_top_percent": {"At 6p": 95, "Pb 6p": 2, "F 2p": 1, "Pb 6s": 1, "the rest": 1}, "shares_within_0.3_eV_of_the_conduction_band_bottom_percent": {"Pb 6p": 77, "F 2p": 4, "Pb 6s": 2, "At 6p": 2, "the rest": 14}, "shares_of_the_highest_filled_state_percent": {"At 6p": 99}, "shares_of_the_lowest_empty_state_percent": {"Pb 6p": 79, "F 2p": 3, "Pb 6s": 2, "the rest": 15}}, "structure": {"origin_choice": 2, "cell": {"a": 6.084, "c": 10.12}, "sites": [["Ba", "2a", 0.75, 0.25, 0], ["Pb", "2c", 0.25, 0.25, 0.2582], ["Pb", "2c", 0.25, 0.25, 0.7022], ["At", "2b", 0.75, 0.25, 0.5], ["F", "2c", 0.25, 0.25, 0.0327], ["F", "8j", 0.0135, 0.0135, 0.8254]], "relaxed_in": "r²SCAN", "starting_structure": "a guess, made by putting other elements into another crystal's structure, with its cell estimated from like compounds, by learned potentials and a fit to DFT's volumes"}, "ground_state": {"method": "r²SCAN", "program": "our DFT code", "energy_above_hull_meV_per_atom": 0, "magnetic_order": "none"}, "notes_on_the_results": {"notes": ["The highest energy at which Ba 5p holds most of the states is −11.23 eV, and the next band begins 2.65 eV above that."]}, "run_times": {"this_property": ["Our DFT code, r²SCAN single point with density of states, 2 runs (18 atoms, 48 k-points, 486-point k-mesh for the density of states): 24 to 26 s each on 16 vCPUs (Intel Xeon).", "Of these, the runs added for the analysis of the shells (methods run: r²SCAN) used 6.4 vCPU-minutes.", "Of these, the runs added for the analysis of the band edges (methods run: r²SCAN) used 6.9 vCPU-minutes.", "A calculation may also rest on runs that weren't added for it."]}}